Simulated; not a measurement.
{"material": "F-43m GaP(110) on R-3c AlF₃(10-14)", "family": "junctions of semiconductors and insulators", "design": {"substrate": "AlF3", "film": "GaP", "fit": 1}, "method": "One abrupt interface between two stoichiometric slabs in vacuum, at 0 K, with the film strained to the substrate. Indices are on the axes of each space group's standard setting. Each crystal was relaxed beforehand in r²SCAN+rVV10 in VASP. The learned potential PET-MAD ranked its faces and endings, and with D3 chose the arrangement, and but for magnetic metals and some other magnets set the film's thinning and inner displacements and each slab's far face, which DFT holds as they are. r²SCAN+rVV10 in our DFT code (PAW, 480 eV, dipole correction) relaxed up to 6 Å on each side of the interface, and the same atoms of each slab alone, for up to three pairs of endings. The values are those of the pair with the highest work of separation less the cost of its two cuts, which is the potential's less what the bare slabs gain in DFT. Band edges are those of the unstrained bulk crystals in HSE06, plus any spin–orbit shift from r²SCAN in VASP, lined up by the atoms' potentials in each slab's middle, and followed to the interface along any field there.", "check_against_measurements": {"summary": "The valence offsets were compared with published measurements on 103 pairs, whatever face was measured, and the conduction offsets on 40, many of them derived from measured gaps. They were 0.91 and 0.93 eV off (root mean square). Half of the valence offsets were within 0.38 eV, but 19 missed by over 1 eV, and the worst by 3.9 eV. Sorted afterwards, those with a face that is said to be made neutral by a partly filled plane, or with a warning of a field, did no better than predicting no change, and those with a gap of over 6 eV were about 1.2 eV off. The work and the dipole are unchecked. About a fifth of the library was added after this comparison: most of its magnets, ordered alloys and semimetals, every crystal of over 24 atoms, and those with Pr, Nd or a noble gas.", "properties": {"valence offset": {"bar": "missed, with a mean error in a change of 0.92 eV, against a bar of 0.35 and 1.76 for predicting no change", "least_change_taken_as_resolved": "0.95 eV"}, "conduction offset": {"bar": "missed, with a mean error in a change of 0.70 eV, against a bar of 0.35 and 1.42 for predicting no change", "least_change_taken_as_resolved": "0.95 eV"}}}, "known_limit": "Our DFT code often warns that a k-mesh, which is shifted off Γ, lacks the crystal's symmetry. For 107 bulk crystals with that warning, the HSE06 gaps were within 0.1 eV of VASP's. Its effect on the slabs is untested.", "warnings": ["Nothing tests how far the two crystals would react in time, or whether this interface could be grown. Other faces, endings or oxygen contents can give very different values."], "caution": "Some of these results are doubtful; see the notes after them.", "substrate": {"formula": "AlF3", "space_group": "R-3c", "lattice_lengths_A": [4.795, 4.795, 12.48], "face": "(10-14)", "cells_in_the_ending": 1, "outer_planes_before_relaxing": "F₂, Al₂F₂ at 1.0 Å, F₂ at 2.0 Å, F₂ at 2.5 Å", "on_the_relaxed_bare_face": "each element's outermost atom lies at a depth of 0.0 Å for F and 1.5 Å for Al", "hse06_gap_eV": 10.75, "r2scan_rvv10_gap_without_spin_orbit_coupling_eV": 9.22, "spin_orbit_coupling_included": false, "bare_ionisation_energy_eV": 14.06, "bare_electron_affinity_eV": 3.31}, "film": {"formula": "GaP", "space_group": "F-43m", "lattice_lengths_A": [5.434, 5.434, 5.434], "face": "(110)", "cells_in_the_ending": 1, "outer_planes_before_relaxing": "GaP, GaP at 1.9 Å", "on_the_relaxed_bare_face": "each element's outermost atom lies at a depth of 0.0 Å for P and 0.6 Å for Ga", "note": "The lattice lengths are the unstrained crystal's, and the bare levels the strained film's.", "hse06_gap_eV": 2.21, "r2scan_rvv10_gap_without_spin_orbit_coupling_eV": 1.79, "spin_orbit_coupling_included": true, "bare_ionisation_energy_eV": 5.83, "bare_electron_affinity_eV": 3.61}, "fit": "3 cells of GaP(110) on 2 of AlF₃(10-14), with [1-1-2] along [20-2-1], in 66.4 Å² and 188 atoms; the film is strained by +4.0% and +1.9% in the plane and −1.3% along its normal", "values": {"valence_offset_eV": 6.74, "conduction_offset_eV": -1.79, "work_of_separation_J_per_m2": 0.68, "shortest_distance_across_A": 2.03, "interface_dipole_eV": -1.49, "alignment": "straddling (type I), with the lower conduction edge in GaP and the higher valence edge in GaP"}, "standard_errors": {"valence_offset_eV": 0.05, "conduction_offset_eV": 0.05, "interface_dipole_eV": 0.06}, "definitions": {"valence_offset_eV": "The film's valence edge less the substrate's.", "conduction_offset_eV": "The film's conduction edge less the substrate's.", "work_of_separation_J_per_m2": "The energy to part the interface into two relaxed slabs, with the film still strained.", "shortest_distance_across_A": "The shortest distance between an atom of the substrate and one of the film.", "interface_dipole_eV": "How far joining raises the film's levels against the substrate's, from where a common vacuum level puts them.", "standard_errors": "Rough allowances for tied endings, a field in a slab, charge in r²SCAN's bands or a semimetal's gap on the k-mesh. They aren't statistical, and leave out the method's own error."}, "search": ["the learned potential PET-MAD, with D3's dispersion, relaxed 64 placings of 3 pairs of endings, and has a work of separation of 0.67 J/m² for this one", "AlF₃ ends, before relaxing and in one cell of its face, in F₂, Al₂F₂ at 1.0 Å, F₂ at 2.0 Å, F₂ at 2.5 Å", "GaP ends, before relaxing and in one cell of its face, in GaP, GaP at 1.9 Å"], "other_endings": ["in the same DFT with AlF₃ ending in F, F at 0.5 Å, Al₂F₂ at 1.5 Å, F₂ at 2.5 Å (the cut goes through a plane of F₂, and leaves it partly filled, with F), which ranks 0.02 J/m² behind: valence offset +6.63 eV, conduction offset −1.90 eV, dipole −1.61 eV and work of separation 0.68 J/m², with a bare ionisation energy of 14.07 eV for AlF₃ and Ga–F nearest across (its joined cell's furthest atom, of F, moved 2.80 Å; less sure, for a rearranged joined cell and a rearranged bare slab)", "in the same DFT with AlF₃ ending in F₂, Al₂F₂ at 1.5 Å, F₂ at 2.5 Å, F₂ at 3.0 Å, which ranks 0.23 J/m² behind: valence offset +6.80 eV, conduction offset −1.73 eV, dipole −1.38 eV and work of separation 0.45 J/m², with a bare ionisation energy of 14.01 eV for AlF₃ and Ga–F nearest across (its joined cell's furthest atom, of F, moved 1.11 Å; less sure, for a rearranged bare slab)", "another pair of endings ties with the first, in this ranking or in the potential's alone, so its values could have come first"], "bonding": "shortest distance across 2.03 Å (Ga–F, the film's atom first); contacts within 1.17 times their covalent radii and 0.7 Å of both atoms' shortest: Ga–F 1.5 per nm² at 2.03 Å, P–Al 1.5 per nm² at 2.58 Å", "structure": {"cell_A": [[0.0, 6.925, 0.0], [-9.59, 0.0, 0.0], [0.0, 0.0, 51.84]], "symbols": "F F Al Al F F F F F F Al Al F F F F F F Al Al F F F F F F Al Al F F F F F F Al Al F F F F F F Al Al F F F F F F Al Al F F F F F F Al Al F F F F F F Al Al F F F F F F Al Al F F F F F F Al Al F F F F F F Al Al F F F F F F Al Al F F F F F F Al Al F F F F F F Al Al F F F F F F Al Al F F F F Ga P Ga P Ga P Ga P Ga P Ga P Ga P Ga P Ga P Ga P Ga P Ga P Ga P Ga P Ga P Ga P Ga P Ga P Ga P Ga P Ga P Ga P Ga P Ga P Ga P Ga P Ga P Ga P Ga P Ga P", "substrate_atoms": 128, "positions_from_the_learned_potential_A": [[-1.68, 4.71, 6.55], [-3.16, 1.26, 6.57], [-2.44, 1.04, 8.04], [-2.36, 4.5, 8.04], [-1.9, 2.76, 8.14], [-2.89, 6.22, 8.14], [-3.87, 4.08, 8.9], [-0.92, 0.62, 8.9], [-3.39, 1.33, 9.51], [-1.4, 4.8, 9.5], [-9.57, 4.33, 10.47], [-0.02, 0.87, 10.47], [-4.29, 6.07, 10.49], [-0.5, 2.61, 10.49], [-1.47, 0.45, 11.43], [-3.32, 3.91, 11.43], [-0.93, 4.59, 11.98], [-3.86, 1.13, 11.98], [-2.4, 0.71, 12.96], [-2.4, 4.18, 12.96], [-1.91, 2.44, 12.96], [-2.88, 5.91, 12.96], [-3.84, 3.77, 13.96], [-0.96, 0.31, 13.96], [-3.35, 0.98, 14.46], [-1.44, 4.44, 14.46], [0.0, 4.03, 15.46], [-0.0, 0.57, 15.46], [-4.31, 5.76, 15.46], [-0.48, 2.3, 15.46], [-1.44, 0.16, 16.45], [-3.35, 3.63, 16.45], [-0.96, 4.3, 16.95], [-3.84, 0.83, 16.95], [-2.4, 0.43, 17.95], [-2.4, 3.89, 17.95], [-1.91, 2.16, 17.95], [-2.88, 5.62, 17.95], [-3.84, 3.48, 18.94], [-0.96, 0.02, 18.94], [-3.35, 0.69, 19.45], [-1.44, 4.15, 19.45], [0.0, 3.75, 20.44], [-0.0, 0.29, 20.44], [-4.31, 5.48, 20.44], [-0.48, 2.02, 20.44], [-1.45, 6.79, 21.46], [-3.34, 3.33, 21.48], [-0.92, 4.02, 21.99], [-3.86, 0.55, 21.97], [-2.44, 0.12, 22.94], [-2.35, 3.59, 22.96], [-1.89, 1.84, 22.96], [-2.91, 5.31, 22.97], [-3.78, 3.21, 23.99], [-1.01, 6.46, 23.92], [-3.31, 0.45, 24.52], [-1.44, 3.76, 24.56], [-9.53, 3.24, 25.48], [-4.87, 0.12, 25.45], [-4.3, 5.29, 25.33], [-0.47, 1.53, 25.29], [-0.82, 6.56, 26.79], [-4.6, 3.62, 27.01], [-6.47, 4.71, 6.55], [-7.95, 1.26, 6.57], [-7.24, 1.04, 8.04], [-7.15, 4.5, 8.04], [-6.69, 2.76, 8.14], [-7.68, 6.22, 8.14], [-8.67, 4.08, 8.9], [-5.72, 0.62, 8.9], [-8.19, 1.33, 9.51], [-6.2, 4.8, 9.5], [-4.77, 4.33, 10.47], [-4.82, 0.87, 10.47], [-9.09, 6.07, 10.49], [-5.3, 2.61, 10.49], [-6.27, 0.45, 11.43], [-8.12, 3.91, 11.43], [-5.73, 4.59, 11.98], [-8.66, 1.13, 11.98], [-7.19, 0.71, 12.96], [-7.19, 4.18, 12.96], [-6.71, 2.44, 12.96], [-7.68, 5.91, 12.96], [-8.63, 3.77, 13.96], [-5.75, 0.31, 13.96], [-8.15, 0.98, 14.46], [-6.24, 4.44, 14.46], [-4.8, 4.03, 15.46], [-4.8, 0.57, 15.46], [-9.11, 5.76, 15.46], [-5.28, 2.3, 15.46], [-6.24, 0.16, 16.45], [-8.15, 3.63, 16.45], [-5.75, 4.3, 16.95], [-8.63, 0.83, 16.95], [-7.19, 0.43, 17.95], [-7.19, 3.89, 17.95], [-6.71, 2.16, 17.95], [-7.68, 5.62, 17.95], [-8.63, 3.48, 18.94], [-5.75, 0.02, 18.94], [-8.15, 0.69, 19.45], [-6.24, 4.15, 19.45], [-4.8, 3.75, 20.44], [-4.8, 0.29, 20.44], [-9.11, 5.48, 20.44], [-5.28, 2.02, 20.44], [-6.27, 6.8, 21.4], [-8.13, 3.32, 21.41], [-5.74, 4.0, 21.98], [-8.65, 0.56, 21.98], [-7.17, 0.14, 22.91], [-7.22, 3.6, 22.91], [-6.72, 1.88, 22.97], [-7.7, 5.33, 22.91], [-8.67, 3.14, 23.88], [-5.67, 6.72, 23.82], [-8.11, 0.29, 24.47], [-6.33, 3.96, 24.48], [-4.85, 3.61, 25.31], [-9.57, 6.72, 25.29], [-9.09, 5.02, 25.48], [-5.24, 1.89, 25.39], [-6.33, 6.71, 26.23], [-8.06, 2.67, 26.31], [-5.05, 1.84, 44.71], [-4.1, 3.91, 45.29], [-4.83, 4.99, 43.3], [-4.02, 0.34, 43.24], [-4.83, 1.54, 41.33], [-4.04, 3.83, 41.35], [-4.83, 4.99, 39.45], [-4.02, 0.35, 39.45], [-4.83, 1.53, 37.55], [-4.02, 3.81, 37.55], [-4.83, 4.99, 35.66], [-4.02, 0.35, 35.66], [-4.83, 1.53, 33.76], [-4.02, 3.81, 33.76], [-4.84, 4.99, 31.9], [-4.05, 0.35, 31.83], [-4.83, 1.49, 29.83], [-4.02, 3.76, 30.06], [-5.03, 5.08, 28.45], [-4.0, 0.26, 27.91], [-8.24, 6.46, 44.71], [-7.3, 1.6, 45.29], [-8.03, 2.68, 43.3], [-7.22, 4.96, 43.24], [-8.03, 6.15, 41.33], [-7.23, 1.52, 41.35], [-8.02, 2.68, 39.45], [-7.22, 4.96, 39.45], [-8.02, 6.14, 37.55], [-7.22, 1.5, 37.55], [-8.02, 2.68, 35.66], [-7.22, 4.96, 35.66], [-8.02, 6.14, 33.76], [-7.22, 1.5, 33.76], [-8.01, 2.69, 31.86], [-7.22, 4.97, 31.91], [-8.04, 6.15, 30.02], [-7.21, 1.47, 29.95], [-8.2, 2.95, 28.41], [-7.33, 5.05, 28.13], [-1.85, 4.15, 44.71], [-0.91, 6.22, 45.29], [-1.64, 0.37, 43.3], [-0.82, 2.65, 43.24], [-1.64, 3.85, 41.33], [-0.84, 6.14, 41.35], [-1.63, 0.37, 39.45], [-0.82, 2.66, 39.45], [-1.63, 3.83, 37.55], [-0.82, 6.12, 37.55], [-1.63, 0.37, 35.66], [-0.82, 2.66, 35.66], [-1.63, 3.83, 33.76], [-0.82, 6.12, 33.76], [-1.66, 0.41, 31.9], [-0.83, 2.69, 31.83], [-1.66, 3.93, 29.92], [-0.83, 6.18, 30.03], [-1.71, 0.61, 28.32], [-0.91, 2.82, 27.97]], "relaxed_positions_A": [[-1.68, 4.71, 6.55], [-3.16, 1.26, 6.57], [-2.44, 1.04, 8.04], [-2.36, 4.5, 8.04], [-1.9, 2.76, 8.14], [-2.89, 6.22, 8.14], [-3.87, 4.08, 8.9], [-0.92, 0.62, 8.9], [-3.39, 1.33, 9.51], [-1.4, 4.8, 9.5], [-9.57, 4.33, 10.47], [-0.02, 0.87, 10.47], [-4.29, 6.07, 10.49], [-0.5, 2.61, 10.49], [-1.47, 0.45, 11.43], [-3.32, 3.91, 11.43], [-0.93, 4.59, 11.98], [-3.86, 1.13, 11.98], [-2.4, 0.71, 12.96], [-2.4, 4.18, 12.96], [-1.91, 2.44, 12.96], [-2.88, 5.91, 12.96], [-3.84, 3.77, 13.96], [-0.96, 0.31, 13.96], [-3.35, 0.98, 14.46], [-1.44, 4.44, 14.46], [0.0, 4.03, 15.46], [0.0, 0.57, 15.46], [-4.31, 5.76, 15.46], [-0.48, 2.3, 15.46], [-1.44, 0.16, 16.45], [-3.35, 3.63, 16.45], [-0.96, 4.3, 16.95], [-3.84, 0.83, 16.95], [-2.4, 0.43, 17.95], [-2.4, 3.89, 17.95], [-1.91, 2.16, 17.95], [-2.88, 5.62, 17.95], [-3.84, 3.48, 18.94], [-0.96, 0.02, 18.94], [-3.35, 0.69, 19.45], [-1.44, 4.15, 19.45], [0.0, 3.75, 20.44], [0.0, 0.29, 20.44], [-4.31, 5.48, 20.44], [-0.48, 2.02, 20.44], [-1.45, 6.8, 21.45], [-3.35, 3.33, 21.47], [-0.92, 4.01, 21.97], [-3.85, 0.55, 21.95], [-2.44, 0.12, 22.96], [-2.34, 3.59, 22.97], [-1.9, 1.84, 22.95], [-2.9, 5.31, 22.95], [-3.77, 3.24, 24.0], [-1.01, 6.47, 23.92], [-3.32, 0.44, 24.5], [-1.42, 3.76, 24.54], [-9.51, 3.24, 25.48], [-4.89, 0.14, 25.47], [-4.35, 5.3, 25.35], [-0.47, 1.53, 25.28], [-0.84, 6.55, 26.76], [-4.58, 3.59, 27.0], [-6.47, 4.71, 6.55], [-7.95, 1.26, 6.57], [-7.24, 1.04, 8.04], [-7.15, 4.5, 8.04], [-6.69, 2.76, 8.14], [-7.68, 6.22, 8.14], [-8.67, 4.08, 8.9], [-5.72, 0.62, 8.9], [-8.19, 1.33, 9.51], [-6.2, 4.8, 9.5], [-4.77, 4.33, 10.47], [-4.82, 0.87, 10.47], [-9.09, 6.07, 10.49], [-5.3, 2.61, 10.49], [-6.27, 0.45, 11.43], [-8.12, 3.91, 11.43], [-5.73, 4.59, 11.98], [-8.66, 1.13, 11.98], [-7.19, 0.71, 12.96], [-7.19, 4.18, 12.96], [-6.71, 2.44, 12.96], [-7.68, 5.91, 12.96], [-8.63, 3.77, 13.96], [-5.75, 0.31, 13.96], [-8.15, 0.98, 14.46], [-6.24, 4.44, 14.46], [-4.8, 4.03, 15.46], [-4.8, 0.57, 15.46], [-9.11, 5.76, 15.46], [-5.28, 2.3, 15.46], [-6.24, 0.16, 16.45], [-8.15, 3.63, 16.45], [-5.75, 4.3, 16.95], [-8.63, 0.83, 16.95], [-7.19, 0.43, 17.95], [-7.19, 3.89, 17.95], [-6.71, 2.16, 17.95], [-7.68, 5.62, 17.95], [-8.63, 3.48, 18.94], [-5.75, 0.02, 18.94], [-8.15, 0.69, 19.45], [-6.24, 4.15, 19.45], [-4.8, 3.75, 20.44], [-4.8, 0.29, 20.44], [-9.11, 5.48, 20.44], [-5.28, 2.02, 20.44], [-6.27, 6.82, 21.38], [-8.14, 3.34, 21.4], [-5.75, 4.0, 21.96], [-8.64, 0.56, 21.96], [-7.16, 0.14, 22.91], [-7.23, 3.61, 22.91], [-6.72, 1.89, 22.94], [-7.69, 5.34, 22.88], [-8.68, 3.16, 23.86], [-5.68, 6.74, 23.81], [-8.13, 0.3, 24.42], [-6.34, 3.97, 24.45], [-4.87, 3.61, 25.32], [-9.56, 6.73, 25.29], [-9.08, 5.02, 25.45], [-5.24, 1.89, 25.34], [-6.38, 6.78, 26.2], [-8.04, 2.68, 26.28], [-5.05, 1.86, 44.69], [-4.1, 3.93, 45.27], [-4.83, 5.01, 43.28], [-4.02, 0.36, 43.22], [-4.83, 1.56, 41.31], [-4.04, 3.85, 41.34], [-4.83, 5.01, 39.43], [-4.02, 0.37, 39.44], [-4.83, 1.55, 37.54], [-4.02, 3.83, 37.54], [-4.83, 5.01, 35.64], [-4.02, 0.37, 35.64], [-4.83, 1.55, 33.75], [-4.02, 3.83, 33.75], [-4.84, 5.01, 31.89], [-4.04, 0.37, 31.81], [-4.83, 1.5, 29.82], [-4.01, 3.77, 30.04], [-5.02, 5.09, 28.45], [-4.0, 0.27, 27.89], [-8.24, 6.48, 44.69], [-7.3, 1.62, 45.27], [-8.03, 2.71, 43.28], [-7.22, 4.98, 43.22], [-8.03, 6.18, 41.31], [-7.23, 1.54, 41.34], [-8.02, 2.7, 39.43], [-7.22, 4.99, 39.44], [-8.02, 6.17, 37.54], [-7.22, 1.53, 37.54], [-8.02, 2.7, 35.64], [-7.22, 4.99, 35.64], [-8.02, 6.17, 33.75], [-7.22, 1.53, 33.75], [-8.01, 2.7, 31.85], [-7.22, 4.99, 31.88], [-8.02, 6.15, 29.98], [-7.21, 1.48, 29.94], [-8.17, 2.95, 28.4], [-7.31, 5.06, 28.08], [-1.85, 4.17, 44.69], [-0.91, 6.24, 45.27], [-1.63, 0.4, 43.28], [-0.82, 2.67, 43.22], [-1.64, 3.87, 41.31], [-0.84, 6.16, 41.34], [-1.63, 0.4, 39.43], [-0.82, 2.68, 39.44], [-1.63, 3.86, 37.54], [-0.82, 6.14, 37.54], [-1.63, 0.4, 35.64], [-0.82, 2.68, 35.64], [-1.63, 3.86, 33.75], [-0.82, 6.14, 33.75], [-1.65, 0.42, 31.88], [-0.82, 2.71, 31.81], [-1.65, 3.94, 29.9], [-0.82, 6.19, 30.0], [-1.71, 0.61, 28.3], [-0.9, 2.83, 27.93]], "largest_force_eV_per_A": 0.074}, "notes_on_the_results": {"warnings": ["The joined cell has rearranged, moving an atom of F in AlF₃ by 1.5 Å, and another search could end elsewhere."]}, "run_times": ["structure search with the learned potential PET-MAD and D3 (188 atoms): 772 s on 16 vCPUs (Intel Xeon).", "r²SCAN+rVV10 potentials and edges of a bulk crystal in our DFT code, 2 runs (2 to 8 atoms): 3 to 9 s each on 16 vCPUs (AMD EPYC).", "HSE06 band edges of a bulk crystal in our DFT code, 2 runs (2 to 8 atoms): 8 to 10 s each on 16 vCPUs (Intel Xeon).", "r²SCAN+rVV10 relaxation of a slab in our DFT code, 7 runs (60 to 188 atoms): 30 to 552 s each on 16 vCPUs (AMD EPYC).", "r²SCAN+rVV10 single point of a slab in our DFT code, 7 runs (60 to 188 atoms): 20 to 152 s each on 16 vCPUs (AMD EPYC)."]}